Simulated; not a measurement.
{"property": "nucleation of a metal on a surface: a small cluster, flat against heaped", "metal": "Al", "atoms": 4, "substrate": "monolayer MoS₂", "series": ["Al clusters on monolayer MoS₂, by the number of atoms", "Clusters of 4 atoms on monolayer MoS₂, by the metal", "Clusters of 4 Al atoms, by the substrate"], "slab": "It's one free-standing layer. Its cell has 48 atoms.", "method": "Plane-wave PAW DFT, with a dipole correction, a 2×2 k-mesh and 0.03 eV of Gaussian smearing, from which the energies are extrapolated to none. r²SCAN+rVV10 (cutoff 450 eV) chose the structures. PBEsol (420 eV) and rev-vdW-DF2 (420 eV) relaxed those again wherever they give a value, with no wider search. Each of these has its own lattice constant. HSE06+D3(BJ) (420 eV) gives single points on r²SCAN+rVV10's structures. In the DFT code each final energy had a search for lower electronic states with collinear spins, which doesn't try every magnetic order. There is no spin–orbit, zero-point or thermal term, and no vibrations were calculated. The free atom is in each method's lowest state, which needn't be the real atom's.", "search": "The learned potentials PET-MAD-S v1.6.0 and PET-OMat-S v1.0.0 (with D3) and a third one relaxed 450 random, grown and altered starts, and any that split or came within 4.3 Å of its periodic image was dropped. r²SCAN+rVV10 at 450 eV on a 1×1 k-mesh shifted off Γ began to relax 17 of their low structures, and went on with 4, of which 2 had the full settings. A potential also chose some of the relaxations' steps, but every structure here ends on DFT's own forces (at most 0.06 eV/Å, or 0.08 in the other relaxed methods).", "definitions": "A cluster is heaped if an atom sits on top of others, or stands over 1.2 Å above one and clearly further from the slab, so an upright one counts. Any other is called flat, and can be tilted, puckered or even three-dimensional. Either may be a saddle. One under which a bond of the slab has parted counts apart, as reacted. Reactions, alloying and defects weren't searched for. But for their difference, the energies are of the lower of flat and heaped, and a positive binding is a gain.", "known_errors": "This method missed our own marks against measurements. In r²SCAN+rVV10, dimers' binding on metals had a median error of 47% (0.09 eV; always guessing the measured median gives 34%), too strong in 6 of 14, with the right sign in 10 of 11 changes over 0.1 eV. Lone atoms' binding, nearly all on metals, had a median error of 26% (0.53 eV; always guessing the measured median gives 15%), too strong in 21 of 26, with the right sign in 48 of 62 changes over 0.1 eV. Whether the flat cluster of six is the lower gave the observed wetting in 50 of 59 pairs, and wrongly said 'wets' in 9 and 'does not wet' in 0, while guessing that metals alone are wetted gets 50. No nitride, silica or passivated face was among these. A search of twice the effort from another seed, on 25 random pairs of this sort, ended over 0.1 eV lower for 8 of 129 structures and as much higher for 1 (by at most 1.2 eV, or 11% of that one's binding against free atoms). It found 6 forms that the first hadn't, and missed 3. With a denser mesh (and a metal one layer thicker) or a wider sheet, the binding per atom of 12 clusters of four against free atoms moved by at most 0.09 eV (2%). Heaped less flat moved by at most 0.11 eV (10% of its mean size), but for one case whose new search missed the lowest heap, by 2.0 eV.", "doubts": ["Some of these results are doubtful; see the notes after them."], "energies_eV": {"heaped less flat, for the whole cluster (positive if flat is lower)": {"r²SCAN+rVV10": 0.62, "PBEsol": 0.54, "rev-vdW-DF2": 0.63, "HSE06+D3(BJ)": 0.72}, "binding per atom, against lone adatoms": {"r²SCAN+rVV10": 0.65, "PBEsol": 0.67, "rev-vdW-DF2": 0.57, "HSE06+D3(BJ)": 0.51}, "binding of the last atom, against a lone adatom": {"r²SCAN+rVV10": 1.38, "PBEsol": 1.45, "rev-vdW-DF2": 1.34}, "energy per atom over the bulk metal": {"r²SCAN+rVV10": 1.56, "PBEsol": 1.49, "rev-vdW-DF2": 1.26}, "binding per atom, against free atoms": {"r²SCAN+rVV10": 2.18, "PBEsol": 2.32, "rev-vdW-DF2": 2.09, "HSE06+D3(BJ)": 2.22}, "binding against two clusters, of 2 and 2 atoms": {"r²SCAN+rVV10": 1.88, "PBEsol": 1.61, "rev-vdW-DF2": 1.59, "HSE06+D3(BJ)": 1.81}}, "agreement_on_the_sign": {"heaped less flat, for the whole cluster (positive if flat is lower)": "all 4 methods agree", "binding per atom, against lone adatoms": "all 4 methods agree"}, "structures_in_r²SCAN+rVV10": {"surface_cell_ang": [[12.69, 0.0], [6.34, 10.99]], "flat": {"shape": "planar", "raised_atoms": 0, "distances_between_neighbours_ang": [2.61, 2.61, 2.69, 2.69, 3.43], "each_atom's_nearest_in_the_slab_ang": ["S 2.43", "S 2.43", "S 2.43", "S 2.55"], "heights_over_the_clean_slab's_highest_atom_but_H_ang": [2.36, 2.42, 2.36, 2.27], "largest_move_of_a_slab_atom_but_H_ang": 0.09, "bader_charge_e": 1.57, "atoms'_Hirshfeld_moments_muB": [0.0, 0.0, 0.0, 0.0], "moment_of_the_cell_muB": 0.0, "highest_filled_and_lowest_empty_level_on_the_mesh_from_the_vacuum_eV": [-4.78, -4.15], "binding_within_the_cluster_lifted_off_and_frozen_eV": 6.33, "binding_of_that_frozen_cluster_to_the_slab_eV": 2.39, "distance_to_its_periodic_image_ang": 9.3, "atoms_from_its_middle_ang": ["Al 1.71 0.03 0.01", "Al 0.00 -2.05 0.07", "Al -1.71 0.02 0.01", "Al 0.00 1.99 -0.08"], "nearest_slab_atoms_ang": ["S -1.55 0.45 -2.38", "S 1.56 0.45 -2.38", "S 0.00 -2.22 -2.36", "S 0.00 3.16 -2.35"]}, "heaped": {"shape": "three-dimensional", "raised_atoms": 1, "distances_between_neighbours_ang": [2.5, 2.71, 2.71, 2.73, 2.73], "each_atom's_nearest_in_the_slab_ang": ["S 2.39", "S 2.41", "S 4.47", "S 2.41"], "heights_over_the_clean_slab's_highest_atom_but_H_ang": [2.06, 2.38, 4.19, 2.38], "largest_move_of_a_slab_atom_but_H_ang": 0.06, "bader_charge_e": 1.47, "atoms'_Hirshfeld_moments_muB": [0.0, 0.0, 0.0, 0.0], "moment_of_the_cell_muB": 0.0, "highest_filled_and_lowest_empty_level_on_the_mesh_from_the_vacuum_eV": [-4.63, -4.21], "binding_within_the_cluster_lifted_off_and_frozen_eV": 6.23, "binding_of_that_frozen_cluster_to_the_slab_eV": 1.86, "distance_to_its_periodic_image_ang": 8.7, "atoms_from_its_middle_ang": ["Al 1.08 0.62 -0.69", "Al 0.48 -2.01 -0.37", "Al -0.06 -0.04 1.43", "Al -1.49 1.42 -0.37"], "nearest_slab_atoms_ang": ["S 2.08 1.20 -2.78", "S -1.10 1.21 -2.74", "S 0.50 -1.56 -2.74"]}}, "states_in_HSE06+D3(BJ)": {"flat": {"moment_of_the_cell_muB": 0.0, "highest_filled_and_lowest_empty_level_on_the_mesh_from_the_vacuum_eV": [-4.8, -4.0]}, "heaped": {"moment_of_the_cell_muB": 0.0, "highest_filled_and_lowest_empty_level_on_the_mesh_from_the_vacuum_eV": [-4.67, -4.02]}, "clean slab": {"band_edges_from_the_vacuum_on_a_3x3_mesh_through_Gamma_eV": [-6.38, -4.23]}, "D3's_part_of_heaped_less_flat_which_can_jump_with_coordination_eV": 0.17}, "lone_adatom": {"binding_against_the_free_atom_eV": {"r²SCAN+rVV10": 1.53, "PBEsol": 1.65, "rev-vdW-DF2": 1.52, "HSE06+D3(BJ)": 1.71}, "in_r²SCAN+rVV10": {"each_atom's_nearest_in_the_slab_ang": ["S 2.55, S 2.56, S 2.56"], "heights_over_the_clean_slab's_highest_atom_but_H_ang": [1.76], "largest_move_of_a_slab_atom_but_H_ang": 0.04, "bader_charge_e": 1.02, "atoms'_Hirshfeld_moments_muB": [0.0], "moment_of_the_cell_muB": 1.0, "work_function_eV": 3.95}}, "free_atom's_unpaired_electrons": {"r²SCAN+rVV10": 1.0, "PBEsol": 1.0, "rev-vdW-DF2": 1.0, "HSE06+D3(BJ)": 1.0}, "bulk_metal_cohesive_energy_eV": {"r²SCAN+rVV10": 3.74, "PBEsol": 3.81, "rev-vdW-DF2": 3.35}, "clean_slab_in_r²SCAN+rVV10": {"band_edges_from_the_vacuum_on_a_3x3_mesh_through_Gamma_eV": [-6.16, -4.39]}, "other_runs": "Those of the lone adatom, the clean slab and the other references are in this pair's record of two atoms, and each smaller cluster's in its own.", "notes_on_the_results": {"doubts": ["The program questioned the state or energy of the lone adatom in HSE06+D3(BJ) (changed_filling, unconfirmed_state) and the flat cluster of 3 in PBEsol (unconfirmed_state)."]}, "run_times": ["relaxations with a learned potential, and not DFT, 5 runs (52 atoms): 1 to 14 s each on one shared H100.", "search for a cluster's structures on the learned potential PET-MAD-S v1.6.0 (52 atoms): 179 s on 8 vCPUs (AMD EPYC).", "search for a cluster's structures on the learned potential PET-OMat-S v1.0.0 (52 atoms): 152 s on 8 vCPUs (AMD EPYC).", "r²SCAN+rVV10 points of a first look at a cluster, in the DFT code, 7 runs (52 atoms): 69 to 333 s each on 8 vCPUs (AMD EPYC, Intel Xeon).", "r²SCAN+rVV10 points of a first look at a cluster (first steps chosen on PET-MAD-S v1.6.0, corrected to them), in the DFT code, 5 runs (52 atoms): 54 to 260 s each on 8 vCPUs (AMD EPYC, Intel Xeon).", "r²SCAN+rVV10 points of a first look at a cluster (first steps chosen on PET-OMat-S v1.0.0, corrected to them), in the DFT code, 5 runs (52 atoms): 102 to 357 s each on 8 vCPUs (AMD EPYC, Intel Xeon).", "r²SCAN+rVV10 points that relax a cluster, in the DFT code, 4 runs (52 atoms): 37 to 1,643 s each on 8 vCPUs (AMD EPYC, Intel Xeon).", "r²SCAN+rVV10 points that relax a cluster, with the search for lower states, in the DFT code, 2 runs (52 atoms): 173 to 568 s each on 16 vCPUs (AMD EPYC, Intel Xeon).", "PBEsol points that relax a cluster, with the search for lower states, in the DFT code, 2 runs (52 atoms): 80 to 137 s each on 16 vCPUs (AMD EPYC, Intel Xeon).", "rev-vdW-DF2 points that relax a cluster, with the search for lower states, in the DFT code, 2 runs (52 atoms): 162 to 304 s each on 16 vCPUs (Intel Xeon).", "HSE06+D3(BJ) single point of a cluster on its slab, with the search for lower states, in the DFT code, 2 runs (52 atoms): 629 to 1,691 s each on 32 vCPUs (AMD EPYC 9755, Intel Xeon).", "r²SCAN+rVV10 single points of a cluster lifted off its slab, with the search for lower states, in the DFT code, 2 runs (4 atoms): 168 to 419 s each on 8 vCPUs (AMD EPYC 9755, Intel Xeon)."]}